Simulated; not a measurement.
{"subject": "Diffusion of the Ti interstitial along the Σ3 (111)[1-10] symmetric tilt boundary of TiN (rock salt)", "series": ["Interstitials diffusing along the Σ3 (111)[1-10] symmetric tilt boundary of TiN (rock salt), in which the moving element changes", "Diffusion of the Ti interstitial along grain boundaries of TiN (rock salt), in which the boundary changes"], "method": "Plane-wave PAW r²SCAN, at a cutoff of 510 eV, with no spin–orbit coupling, zero-point energy, tunnelling or entropy. The periodic cell has 180 sites and one defect, 9.0 Å from its images. Its size is fixed, as are the atoms at its second boundary, 12.3 Å away. The perfect crystal's cell has 128 sites, and meshes that are about as dense. The perfect crystal's lowest form was also relaxed in r²SCAN in a cell of 432 sites. That changes its lowest energy by -0.22 eV in r²SCAN, and the segregation energies count from there. PBEsol and RPBE take r²SCAN's change. The perfect crystal's barriers are still the smaller cell's. A learned potential proposed the defect's forms and the hops between them, some of several atoms at once, within about 4.5 Å of the boundary. An optimiser of ours then relaxed on r²SCAN's forces the forms that might be lowest, and the forms and saddles of the lowest routes, aiming at 0.03 eV/Å, on 6 k-points and with a Gaussian smearing of 0.25 eV. Those runs had no spin. Hops in which atoms pass from site to site in a ring round the cell were left out. Each relaxed hop was traced from end to end, in steps that move no atom by more than about 1 Å, so a short one may have no points but its ends and its top. No frequencies were calculated. Each energy is a single point on 34 k-points, with a search for lower electronic states, extrapolated from a smearing of 0.15 eV. There the program solves a few k-points and interpolates to the rest, and the search's trials take a coarser mesh. The other methods are such single points on r²SCAN's deciding structures, on 34 k-points, scaled to their own volume of TiN: PBEsol (480 eV, lengths × 0.9931) and RPBE (480 eV, lengths × 1.01). Lengths, charges and moments are r²SCAN's. A route is a chain of hops that carries the defect on without end, at least partly along the named direction, and its migration barrier is its highest point over that defect's lowest form. Of the host's atoms only Ti was sent from site to site, so forms and routes with antisites weren't sought, though any that turned up count. They could raise or lower the barrier. The clean boundary has the crystal's composition, and a strongly bound defect may mean that a real one doesn't. Each migration barrier counts from the lowest state in its own cell, so where the boundary binds the mover it can have a higher one than the crystal and still carry more.", "known_errors": "In random cases without a gap, a second search, twice as hard and on another potential, changed the easiest direction's value by 0.03 eV on average (2% of the mean value), and by over 0.1 eV in 4 of 32, and the other direction's by 0.02 eV on average (1% of the mean value), and by over 0.1 eV in 3 of 32. In tests, mostly of metals' grain boundaries, a new search in a cell of about twice the area changed the easiest direction's value by 0.15 eV on average (8% of the mean value), and by over 0.1 eV in 7 of 12, and the other direction's by 0.13 eV on average (6% of the mean value), and by over 0.1 eV in 3 of 11. One ordered boundary or interface at 0 K isn't a real one, which is more disordered and has many routes. ", "lab_check": "Too few measurements could be compared to pass or fail our migration barriers in conducting compounds. The mean error of r²SCAN was 1.56 eV for 3 loosely measured activation energies of guests in films of TiN (205% of their size, with all of ours too high). Such measurements disagree widely, and a film may have open gaps between its grains.", "clean_boundary": {"method": "r²SCAN", "crystal": "rock salt", "sigma": 3, "disorientation_deg": 60.0, "energy_J_m2": 0.437, "excess_volume_A": 0.09, "roomiest_hole_radius_A": 1.84, "roomiest_hole_radius_in_the_bulk_A": 1.83, "repeat_in_coincidence_cells": 1, "found_by": "A search of 1,149 trials on interatomic potentials, ranked by the learned PET-MAD, varied the grains' slide, the boundary's number of atoms and its repeat, at the crystal's composition. r²SCAN relaxed the lowest candidates, and this is the lowest of those that ended soundly, or the simplest that ties with it."}, "in_the_perfect_crystal": [{"defect": "the Ti interstitial", "searched": {"PET-MAD": {"starts": 39, "forms": 3, "paths": 180}, "r²SCAN": {"forms": 3, "paths": 6, "further_tops_looked_at": 12}}, "forms": [{"form": "A", "Ti_atom_farthest_off_a_site": {"neighbours_A": {"N": [1.9, 1.9, 1.9, 1.91], "Ti": [2.27, 2.28, 2.28, 2.28]}, "next_atom_beyond_those_A": 3.55, "Voronoi_volume_A3": 7.6, "from_the_nearest_Ti_site_A": 1.82, "Bader_charge_e": 1.38}, "host_atoms_well_off_their_sites": 1, "over_the_lowest_form_eV": {"r²SCAN": 0.0}}, {"form": "B", "Ti_atom_farthest_off_a_site": {"neighbours_A": {"N": [1.92, 1.92, 1.92], "Ti": [1.95]}, "next_atom_beyond_those_A": 2.47, "Voronoi_volume_A3": 9.2, "from_the_nearest_Ti_site_A": 0.98, "Bader_charge_e": 1.12, "moment_muB": 0.16}, "host_atoms_well_off_their_sites": 2, "over_the_lowest_form_eV": {"r²SCAN": 0.07}}], "main_hops": [{"hop": 1, "between_forms": ["A", "B"], "atoms_that_move_A": [["Ti", 0.85]], "Ti_at_the_top": {"neighbours_A": {"N": [1.9, 1.9, 1.91, 2.13], "Ti": [2.09, 2.34, 2.36, 2.36]}, "next_atom_beyond_those_A": 3.25, "Voronoi_volume_A3": 8.2, "Bader_charge_e": 1.27}, "top_over_its_two_ends_eV": {"r²SCAN": [0.16, 0.09]}, "top_over_the_lowest_form_eV": {"r²SCAN": 0.16}}], "lowest_route_in_any_direction": {"hops_in_a_repeat": 4, "repeat_A": 5.98, "highest_hop": 1, "migration_barrier_eV": {"r²SCAN": 0.16, "PBEsol": 0.09, "RPBE": 0.15}}}], "at_the_boundary": [{"defect": "the Ti interstitial", "searched": {"PET-MAD": {"starts": 60, "forms": 10, "paths": 249}, "r²SCAN": {"forms": 8, "paths": 6}}, "forms": [{"form": "A", "Ti_atom_farthest_off_a_site": {"height_A": 0.97, "neighbours_A": {"N": [1.93, 1.93, 1.93], "Ti": [1.94]}, "next_atom_beyond_those_A": 2.5, "Voronoi_volume_A3": 9.5, "from_the_nearest_Ti_site_A": 0.97, "Bader_charge_e": 1.02}, "host_atoms_well_off_their_sites": 2, "over_the_lowest_form_eV": {"r²SCAN": 0.0}}, {"form": "B", "Ti_atom_farthest_off_a_site": {"height_A": 0.0, "neighbours_A": {"N": [2.12, 2.12, 2.12, 2.12, 2.12, 2.12], "Ti": [2.19, 2.2, 2.2, 2.61, 2.61]}, "next_atom_beyond_those_A": 3.43, "Voronoi_volume_A3": 7.7, "from_the_nearest_Ti_site_A": 1.73, "Bader_charge_e": 1.32, "moment_muB": 0.47}, "host_atoms_well_off_their_sites": 1, "over_the_lowest_form_eV": {"r²SCAN": 0.47}}, {"form": "C", "Ti_atom_farthest_off_a_site": {"height_A": 0.0, "neighbours_A": {"Ti": [1.88], "N": [1.94, 1.94]}, "next_atom_beyond_those_A": 2.23, "Voronoi_volume_A3": 9.2, "from_the_nearest_Ti_site_A": 0.96, "Bader_charge_e": 1.03}, "host_atoms_well_off_their_sites": 2, "over_the_lowest_form_eV": {"r²SCAN": 0.98}}, {"form": "D", "Ti_atom_farthest_off_a_site": {"height_A": 1.66, "neighbours_A": {"N": [1.87, 1.88, 2.13, 2.17], "Ti": [2.03, 2.33]}, "next_atom_beyond_those_A": 2.72, "Voronoi_volume_A3": 9.0, "from_the_nearest_Ti_site_A": 1.02, "Bader_charge_e": 1.19}, "host_atoms_well_off_their_sites": 2, "over_the_lowest_form_eV": {"r²SCAN": 1.2}}, {"form": "E", "Ti_atom_farthest_off_a_site": {"height_A": 3.51, "neighbours_A": {"N": [1.92, 1.92, 1.92], "Ti": [1.94]}, "next_atom_beyond_those_A": 2.49, "Voronoi_volume_A3": 9.2, "from_the_nearest_Ti_site_A": 1.03, "Bader_charge_e": 1.13}, "host_atoms_well_off_their_sites": 2, "over_the_lowest_form_eV": {"r²SCAN": 1.25}}, {"form": "F", "Ti_atom_farthest_off_a_site": {"height_A": 4.03, "neighbours_A": {"N": [1.86, 1.86, 2.17, 2.19], "Ti": [2.02, 2.35]}, "next_atom_beyond_those_A": 2.72, "Voronoi_volume_A3": 8.8, "from_the_nearest_Ti_site_A": 1.15, "Bader_charge_e": 1.29}, "host_atoms_well_off_their_sites": 1, "over_the_lowest_form_eV": {"r²SCAN": 1.45}}, {"form": "G", "Ti_atom_farthest_off_a_site": {"height_A": 3.78, "neighbours_A": {"N": [1.92, 1.92, 1.92], "Ti": [1.96]}, "next_atom_beyond_those_A": 2.46, "Voronoi_volume_A3": 9.0, "from_the_nearest_Ti_site_A": 1.16, "Bader_charge_e": 1.15, "moment_muB": 0.2}, "host_atoms_well_off_their_sites": 1, "over_the_lowest_form_eV": {"r²SCAN": 1.51}}, {"form": "H", "Ti_atom_farthest_off_a_site": {"height_A": 4.52, "neighbours_A": {"N": [1.92, 1.92, 1.92, 2.42], "Ti": [1.98, 2.43, 2.43, 2.48]}, "next_atom_beyond_those_A": 3.1, "Voronoi_volume_A3": 8.9, "from_the_nearest_Ti_site_A": 1.17, "Bader_charge_e": 1.17}, "host_atoms_well_off_their_sites": 1, "over_the_lowest_form_eV": {"r²SCAN": 1.58}}], "main_hops": [{"hop": 1, "between_forms": ["B", "B"], "atoms_that_move_A": [["Ti", 1.55], ["Ti", 1.55]], "Ti_at_the_top": {"height_A": 0.01, "neighbours_A": {"N": [1.97, 1.97, 2.19, 2.2], "Ti": [1.97, 2.23]}, "next_atom_beyond_those_A": 2.49, "Voronoi_volume_A3": 8.7, "Bader_charge_e": 1.18}, "top_over_its_two_ends_eV": {"r²SCAN": [0.65, 0.65]}, "top_over_the_lowest_form_eV": {"r²SCAN": 1.11}}], "lowest_route_along_[1-10]": {"hops_in_a_repeat": 1, "repeat_A": {"[1-10]": 2.99, "[11-2]": 0.0}, "highest_hop": 1, "migration_barrier_eV": {"r²SCAN": 1.11, "PBEsol": 1.19, "RPBE": 1.2}}, "lowest_route_along_[11-2]": {"hops_in_a_repeat": 1, "repeat_A": {"[1-10]": 1.5, "[11-2]": 2.59}, "highest_hop": 1, "migration_barrier_eV": {"r²SCAN": 1.11, "PBEsol": 1.19, "RPBE": 1.2}}}], "result": {"in the perfect crystal": {"migration_barrier_eV": {"r²SCAN": 0.16, "PBEsol": 0.09, "RPBE": 0.15}}, "along [1-10]": {"migration_barrier_eV": {"r²SCAN": 1.11, "PBEsol": 1.19, "RPBE": 1.2}}, "along [11-2]": {"migration_barrier_eV": {"r²SCAN": 1.11, "PBEsol": 1.19, "RPBE": 1.2}}, "segregation_energy_eV_negative_if_bound": {"r²SCAN": -1.44, "PBEsol": -1.42, "RPBE": -1.25}, "easiest_top_over_the_lowest_state_in_the_perfect_crystal_eV": {"r²SCAN": -0.33, "PBEsol": -0.22, "RPBE": -0.05}, "easiest_direction_less_the_perfect_crystal_eV": {"r²SCAN": 0.96, "PBEsol": 1.1, "RPBE": 1.04}, "agreement": "The methods agree on the sign. In r²SCAN, PBEsol and RPBE the migration barrier is higher along the boundary. They span 0.14 eV, or 13% of the largest.", "with_the_segregation_energy_counted": {"about": "That difference plus the segregation energy is the change in the activation energy of the flux that this defect carries, while it's dilute and in equilibrium with the perfect crystal. A strongly bound one soon fills its sites, and then gains less. Another defect may carry more.", "easiest_direction_less_the_perfect_crystal_eV": {"r²SCAN": -0.48, "PBEsol": -0.31, "RPBE": -0.21}, "agreement": "The methods agree on the sign. In r²SCAN, PBEsol and RPBE that flux has a lower activation energy along the boundary. They span 0.27 eV, or 56% of the largest."}, "log10_rates": {"about": "The common logarithm of (kT/h) exp(−E/kT), per second, with that migration barrier as E. The prefactor is assumed, and entropies and correlation are left out, so it may be off by a few powers of ten. It's for a defect that is already there.", "at_100_C": {"easiest direction": {"r²SCAN": -2.1, "PBEsol": -3.2, "RPBE": -3.3, "spread": 1.2}, "perfect crystal": {"r²SCAN": 10.7, "PBEsol": 11.7, "RPBE": 10.9, "spread": 1.0}}, "at_400_C": {"easiest direction": {"r²SCAN": 4.8, "PBEsol": 4.2, "RPBE": 4.2, "spread": 0.6}, "perfect crystal": {"r²SCAN": 11.9, "PBEsol": 12.5, "RPBE": 12.0, "spread": 0.6}}}}, "structures": {"of": "the Ti interstitial, at the boundary, relaxed in r²SCAN", "cell_A": [[8.9778, 0.0, 0.0], [4.4889, 7.775, 0.0], [0.0, 0.0, 24.6156]], "boundary_at_z_A": 12.31, "symbols": "N N N N N N N N N N N N N N N N N N Ti Ti Ti Ti Ti Ti Ti Ti Ti N N N N N N N N N N N N N N N N N N N N N N N N N N N N N N N N N N N N N N N N N N N N N N N N N N N N N N N N N N N N N N N N N N N N N N N N Ti Ti Ti Ti Ti Ti Ti Ti Ti Ti Ti Ti Ti Ti Ti Ti Ti Ti Ti Ti Ti Ti Ti Ti Ti Ti Ti Ti Ti Ti Ti Ti Ti Ti Ti Ti Ti Ti Ti Ti Ti Ti Ti Ti Ti Ti Ti Ti Ti Ti Ti Ti Ti Ti Ti Ti Ti Ti Ti Ti Ti Ti Ti Ti Ti Ti Ti Ti Ti Ti Ti Ti Ti Ti Ti Ti Ti Ti Ti Ti Ti Ti", "lowest_form_A": [[0.75, 0.43, 1.29], [0.75, 0.43, 23.32], [2.24, 3.02, 1.29], [2.24, 3.02, 23.32], [3.74, 5.62, 1.29], [3.74, 5.62, 23.32], [3.74, 0.43, 1.29], [3.74, 0.43, 23.32], [5.24, 3.02, 1.29], [5.24, 3.02, 23.32], [6.73, 5.62, 1.29], [6.73, 5.62, 23.32], [6.73, 0.43, 1.29], [6.73, 0.43, 23.32], [8.23, 3.02, 1.29], [8.23, 3.02, 23.32], [9.73, 5.62, 1.29], [9.73, 5.62, 23.32], [3.74, 2.16, 0.0], [5.24, 4.75, 0.0], [6.73, 7.34, 0.0], [6.73, 2.16, 0.0], [8.23, 4.75, 0.0], [9.73, 7.34, 0.0], [9.73, 2.16, 0.0], [11.22, 4.75, 0.0], [12.72, 7.34, 0.0], [3.74, 2.16, 3.68], [2.25, 1.3, 6.11], [0.75, 0.43, 8.53], [3.74, 2.15, 10.99], [3.74, 2.15, 13.62], [0.75, 0.43, 16.09], [2.25, 1.3, 18.5], [3.74, 2.16, 20.94], [5.24, 4.75, 3.68], [3.75, 3.88, 6.11], [2.25, 3.06, 8.54], [5.24, 4.75, 10.99], [5.24, 4.76, 13.62], [2.25, 3.06, 16.08], [3.75, 3.88, 18.5], [5.24, 4.75, 20.94], [6.73, 7.34, 3.68], [5.24, 6.48, 6.11], [3.71, 5.59, 8.54], [6.87, 7.26, 10.9], [6.87, 7.26, 13.71], [3.71, 5.59, 16.08], [5.24, 6.48, 18.5], [6.73, 7.34, 20.94], [6.73, 2.16, 3.68], [5.24, 1.3, 6.11], [3.78, 0.42, 8.54], [6.74, 2.16, 10.99], [6.74, 2.15, 13.62], [3.78, 0.42, 16.08], [5.24, 1.3, 18.5], [6.73, 2.16, 20.94], [8.23, 4.75, 3.68], [6.73, 3.88, 6.11], [5.24, 3.02, 8.57], [8.23, 4.75, 11.0], [8.23, 4.75, 13.62], [5.24, 3.02, 16.05], [6.73, 3.88, 18.5], [8.23, 4.75, 20.94], [9.73, 7.34, 3.68], [8.23, 6.48, 6.11], [6.76, 5.59, 8.54], [9.73, 7.34, 11.0], [9.73, 7.34, 13.62], [6.76, 5.59, 16.08], [8.23, 6.48, 18.5], [9.73, 7.34, 20.94], [9.73, 2.16, 3.68], [8.23, 1.3, 6.11], [6.7, 0.42, 8.54], [9.73, 2.31, 10.9], [9.73, 2.31, 13.71], [6.7, 0.42, 16.08], [8.23, 1.3, 18.5], [9.73, 2.16, 20.94], [11.22, 4.75, 3.68], [9.73, 3.89, 6.11], [8.22, 3.06, 8.54], [11.22, 4.75, 11.0], [11.22, 4.75, 13.62], [8.22, 3.06, 16.08], [9.73, 3.89, 18.51], [11.22, 4.75, 20.94], [12.72, 7.34, 3.68], [11.22, 6.48, 6.11], [9.73, 5.61, 8.52], [12.58, 7.26, 10.9], [12.58, 7.26, 13.71], [9.73, 5.61, 16.1], [11.22, 6.48, 18.5], [12.72, 7.34, 20.94], [2.25, 1.3, 2.47], [0.75, 0.43, 4.92], [3.74, 2.16, 7.32], [2.35, 1.36, 9.65], [2.35, 1.36, 14.97], [3.74, 2.16, 17.29], [0.75, 0.43, 19.7], [2.25, 1.3, 22.15], [3.74, 3.89, 2.47], [2.24, 3.02, 4.9], [5.24, 4.75, 7.32], [3.74, 3.89, 9.81], [2.24, 3.03, 12.31], [3.74, 3.89, 14.81], [5.24, 4.75, 17.29], [2.24, 3.02, 19.71], [3.74, 3.89, 22.15], [5.24, 6.48, 2.47], [3.74, 5.62, 4.9], [6.73, 7.34, 7.32], [5.24, 6.36, 9.65], [3.73, 5.61, 12.31], [5.24, 6.36, 14.97], [6.73, 7.34, 17.3], [3.74, 5.61, 19.71], [5.24, 6.48, 22.15], [5.24, 1.3, 2.47], [3.74, 0.43, 4.9], [6.73, 2.16, 7.32], [5.24, 1.29, 9.81], [3.75, 0.42, 12.31], [5.24, 1.29, 14.81], [6.73, 2.16, 17.29], [3.74, 0.43, 19.71], [5.24, 1.3, 22.15], [6.73, 3.89, 2.47], [5.24, 3.02, 4.9], [8.22, 4.74, 7.32], [6.74, 3.89, 9.81], [5.24, 3.02, 12.31], [6.74, 3.89, 14.81], [8.22, 4.74, 17.3], [5.24, 3.02, 19.72], [6.73, 3.89, 22.15], [8.23, 6.48, 2.47], [6.74, 5.62, 4.9], [9.73, 7.35, 7.32], [8.24, 6.47, 9.78], [6.74, 5.61, 12.31], [8.24, 6.47, 14.83], [9.73, 7.35, 17.3], [6.74, 5.62, 19.71], [8.23, 6.48, 22.15], [8.23, 1.3, 2.47], [6.73, 0.43, 4.9], [9.73, 2.16, 7.32], [8.12, 1.36, 9.65], [6.73, 0.42, 12.31], [8.12, 1.36, 14.97], [9.72, 2.16, 17.3], [6.73, 0.43, 19.71], [8.23, 1.3, 22.15], [9.72, 3.89, 2.47], [8.23, 3.02, 4.9], [11.23, 4.74, 7.32], [9.73, 3.9, 9.78], [8.23, 3.03, 12.31], [9.72, 3.9, 14.83], [11.23, 4.74, 17.3], [8.23, 3.02, 19.71], [9.73, 3.89, 22.15], [11.22, 6.48, 2.47], [9.72, 5.61, 4.9], [12.72, 7.34, 7.32], [11.21, 6.47, 9.78], [9.73, 5.61, 12.31], [11.21, 6.47, 14.83], [12.72, 7.34, 17.3], [9.73, 5.61, 19.71], [11.22, 6.48, 22.15], [0.75, 0.43, 11.34], [0.75, 0.43, 13.28]], "top_of_the_easiest_route_A": [[0.75, 0.43, 1.29], [0.75, 0.43, 23.32], [2.24, 3.02, 1.29], [2.24, 3.02, 23.32], [3.74, 5.62, 1.29], [3.74, 5.62, 23.32], [3.74, 0.43, 1.29], [3.74, 0.43, 23.32], [5.24, 3.02, 1.29], [5.24, 3.02, 23.32], [6.73, 5.62, 1.29], [6.73, 5.62, 23.32], [6.73, 0.43, 1.29], [6.73, 0.43, 23.32], [8.23, 3.02, 1.29], [8.23, 3.02, 23.32], [9.73, 5.62, 1.29], [9.73, 5.62, 23.32], [3.74, 2.16, 0.0], [5.24, 4.75, 0.0], [6.73, 7.34, 0.0], [6.73, 2.16, 0.0], [8.23, 4.75, 0.0], [9.73, 7.34, 0.0], [9.73, 2.16, 0.0], [11.22, 4.75, 0.0], [12.72, 7.34, 0.0], [3.74, 2.16, 3.69], [2.25, 1.29, 6.13], [0.74, 0.42, 8.54], [3.73, 2.16, 11.0], [3.73, 2.16, 13.61], [0.74, 0.42, 16.07], [2.24, 1.29, 18.49], [3.74, 2.16, 20.93], [5.24, 4.75, 3.69], [3.74, 3.89, 6.12], [2.24, 3.02, 8.57], [5.22, 4.73, 11.0], [5.21, 4.73, 13.62], [2.24, 3.02, 16.05], [3.74, 3.89, 18.49], [5.24, 4.75, 20.93], [6.74, 7.34, 3.69], [5.24, 6.48, 6.12], [3.74, 5.63, 8.54], [6.75, 7.29, 10.98], [6.75, 7.29, 13.63], [3.74, 5.64, 16.08], [5.24, 6.48, 18.49], [6.74, 7.34, 20.93], [6.73, 2.16, 3.69], [5.24, 1.3, 6.12], [3.75, 0.42, 8.56], [6.76, 2.14, 10.98], [6.76, 2.14, 13.64], [3.75, 0.42, 16.05], [5.23, 1.3, 18.5], [6.73, 2.16, 20.93], [8.23, 4.75, 3.69], [6.74, 3.89, 6.12], [5.26, 3.01, 8.56], [8.26, 4.73, 11.0], [8.26, 4.73, 13.61], [5.26, 3.01, 16.05], [6.74, 3.89, 18.49], [8.23, 4.75, 20.93], [9.72, 7.34, 3.69], [8.23, 6.47, 6.12], [6.74, 5.61, 8.57], [9.73, 7.34, 10.99], [9.73, 7.34, 13.62], [6.74, 5.61, 16.04], [8.23, 6.47, 18.49], [9.72, 7.34, 20.93], [9.73, 2.16, 3.69], [8.23, 1.3, 6.13], [6.72, 0.44, 8.54], [9.62, 2.07, 10.89], [9.62, 2.06, 13.72], [6.72, 0.44, 16.08], [8.23, 1.3, 18.49], [9.73, 2.16, 20.93], [11.22, 4.75, 3.69], [9.72, 3.89, 6.13], [8.24, 3.04, 8.56], [11.29, 4.93, 10.91], [11.28, 4.93, 13.72], [8.24, 3.04, 16.05], [9.72, 3.89, 18.49], [11.22, 4.75, 20.93], [12.72, 7.34, 3.68], [11.22, 6.48, 6.13], [9.72, 5.61, 8.57], [12.71, 7.39, 10.94], [12.71, 7.39, 13.68], [9.72, 5.61, 16.05], [11.22, 6.48, 18.49], [12.72, 7.34, 20.93], [2.24, 1.29, 2.47], [0.74, 0.43, 4.91], [3.74, 2.16, 7.34], [2.25, 1.25, 9.73], [0.73, 0.25, 12.31], [2.25, 1.25, 14.88], [3.74, 2.16, 17.27], [0.74, 0.43, 19.7], [2.24, 1.29, 22.14], [3.74, 3.89, 2.47], [2.24, 3.02, 4.92], [5.24, 4.74, 7.34], [3.77, 3.9, 9.69], [3.12, 3.82, 12.32], [3.77, 3.9, 14.93], [5.24, 4.74, 17.28], [2.24, 3.02, 19.7], [3.74, 3.89, 22.15], [5.24, 6.48, 2.48], [3.74, 5.62, 4.92], [6.74, 7.34, 7.34], [5.26, 6.46, 9.78], [3.83, 5.93, 12.3], [5.25, 6.46, 14.83], [6.74, 7.34, 17.27], [3.74, 5.62, 19.7], [5.24, 6.48, 22.14], [5.24, 1.3, 2.47], [3.74, 0.43, 4.92], [6.72, 2.16, 7.33], [5.21, 1.3, 9.8], [3.79, 0.32, 12.31], [5.21, 1.3, 14.82], [6.72, 2.16, 17.28], [3.74, 0.43, 19.69], [5.24, 1.3, 22.14], [6.74, 3.89, 2.47], [5.24, 3.02, 4.92], [8.24, 4.75, 7.35], [6.74, 3.89, 9.79], [5.45, 2.94, 12.3], [6.74, 3.89, 14.82], [8.23, 4.75, 17.27], [5.24, 3.02, 19.69], [6.74, 3.89, 22.14], [8.23, 6.48, 2.47], [6.73, 5.62, 4.92], [9.72, 7.36, 7.32], [8.24, 6.46, 9.81], [6.75, 5.57, 12.31], [8.23, 6.46, 14.81], [9.72, 7.36, 17.29], [6.73, 5.62, 19.7], [8.23, 6.48, 22.14], [8.23, 1.3, 2.48], [6.74, 0.43, 4.92], [9.73, 2.17, 7.33], [8.2, 1.3, 9.76], [6.72, 0.42, 12.31], [8.2, 1.3, 14.85], [9.73, 2.17, 17.28], [6.74, 0.43, 19.7], [8.23, 1.3, 22.14], [9.72, 3.89, 2.48], [8.23, 3.02, 4.92], [11.22, 4.75, 7.33], [9.76, 3.87, 9.85], [8.21, 3.01, 12.31], [9.76, 3.87, 14.76], [11.22, 4.75, 17.28], [8.23, 3.02, 19.7], [9.72, 3.89, 22.14], [11.22, 6.48, 2.48], [9.73, 5.61, 4.92], [12.73, 7.34, 7.32], [11.2, 6.5, 9.76], [9.77, 5.63, 12.31], [11.2, 6.5, 14.86], [12.73, 7.34, 17.29], [9.73, 5.61, 19.7], [11.22, 6.48, 22.14], [1.95, 2.24, 12.3]]}, "run_times": ["search for forms and paths on the learned potential PET-MAD, 2 runs (181 atoms): 33 to 1,963 s each on 16 vCPUs (AMD EPYC, AMD EPYC 9755).", "r²SCAN relaxations of forms, paths and saddles in the DFT code, 14 runs (181 atoms): 12 to 62 s each on one H100.", "force constants on the learned potential PET-MAD, from which DFT's optimiser starts, 10 runs (181 atoms): 45 to 107 s each on 8 vCPUs (AMD EPYC, Intel Xeon).", "search for forms and paths on the learned potential PET-MAD, 24 runs (129 to 181 atoms): 2 to 2,680 s each on 8 vCPUs (AMD EPYC, Intel Xeon).", "r²SCAN single point, with a search for lower electronic states, in the DFT code, 15 runs (129 to 433 atoms): 37 to 153 s each on one H100.", "PBEsol stresses of the perfect crystal, for its lattice, in the DFT code (2 atoms): 5 s on 16 vCPUs (AMD EPYC).", "PBEsol single point, with a search for lower electronic states, in the DFT code, 4 runs (129 to 181 atoms): 23 to 44 s each on one H100.", "RPBE stresses of the perfect crystal, for its lattice, in the DFT code (2 atoms): 5 s on 16 vCPUs (AMD EPYC).", "RPBE single point, with a search for lower electronic states, in the DFT code, 4 runs (129 to 181 atoms): 22 to 34 s each on one H100.", "r²SCAN single point, with a search for lower electronic states, in the DFT code, 2 runs (128 to 180 atoms): 316 to 654 s each on 16 vCPUs (AMD EPYC).", "PBEsol single point, with a search for lower electronic states, in the DFT code, 2 runs (128 to 180 atoms): 151 to 348 s each on 16 vCPUs (AMD EPYC).", "RPBE single point, with a search for lower electronic states, in the DFT code, 2 runs (128 to 180 atoms): 141 to 411 s each on 16 vCPUs (AMD EPYC).", "r²SCAN relaxations of forms, paths and saddles in the DFT code, 17 runs (129 atoms): 213 to 5,205 s each on 8 vCPUs (AMD EPYC, AMD EPYC 9755).", "r²SCAN relaxation (129 atoms): 220 s on 8 vCPUs (AMD EPYC 9755).", "r²SCAN relaxation (433 atoms): 22 s on one H100."]}